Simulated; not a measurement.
{"material": "Fm-3m CdO(100) on Cmcm InI(010)", "family": "junctions of semiconductors and insulators", "design": {"substrate": "InI", "film": "CdO", "fit": 1}, "method": "One abrupt interface between two stoichiometric slabs in vacuum, at 0 K, with the film strained to the substrate. Indices are on the axes of each space group's standard setting. Each crystal was relaxed beforehand in r²SCAN+rVV10 in VASP. The learned potential PET-MAD ranked its faces and endings, and with D3 chose the arrangement, and but for magnetic metals and some other magnets set the film's thinning and inner displacements and each slab's far face, which DFT holds as they are. r²SCAN+rVV10 in our DFT code (PAW, 480 eV, dipole correction) relaxed up to 6 Å on each side of the interface, and the same atoms of each slab alone, for up to three pairs of endings. The values are those of the pair with the highest work of separation less the cost of its two cuts, which is the potential's less what the bare slabs gain in DFT. Band edges are those of the unstrained bulk crystals in HSE06, plus any spin–orbit shift from r²SCAN in VASP, lined up by the atoms' potentials in each slab's middle, and followed to the interface along any field there.", "check_against_measurements": {"summary": "The valence offsets were compared with published measurements on 103 pairs, whatever face was measured, and the conduction offsets on 40, many of them derived from measured gaps. They were 0.91 and 0.93 eV off (root mean square). Half of the valence offsets were within 0.38 eV, but 19 missed by over 1 eV, and the worst by 3.9 eV. Sorted afterwards, those with a face that is said to be made neutral by a partly filled plane, or with a warning of a field, did no better than predicting no change, and those with a gap of over 6 eV were about 1.2 eV off. The work and the dipole are unchecked. About a fifth of the library was added after this comparison: most of its magnets, ordered alloys and semimetals, every crystal of over 24 atoms, and those with Pr, Nd or a noble gas.", "properties": {"valence offset": {"bar": "missed, with a mean error in a change of 0.92 eV, against a bar of 0.35 and 1.76 for predicting no change", "least_change_taken_as_resolved": "0.95 eV"}, "conduction offset": {"bar": "missed, with a mean error in a change of 0.70 eV, against a bar of 0.35 and 1.42 for predicting no change", "least_change_taken_as_resolved": "0.95 eV"}}}, "known_limit": "Our DFT code often warns that a k-mesh, which is shifted off Γ, lacks the crystal's symmetry. For 107 bulk crystals with that warning, the HSE06 gaps were within 0.1 eV of VASP's. Its effect on the slabs is untested.", "warnings": ["Nothing tests how far the two crystals would react in time, or whether this interface could be grown. Other faces, endings or oxygen contents can give very different values."], "caution": "Some of these results are doubtful; see the notes after them.", "substrate": {"formula": "InI", "space_group": "Cmcm", "lattice_lengths_A": [4.852, 12.628, 4.711], "face": "(010)", "cells_in_the_ending": 1, "outer_planes_before_relaxing": "In, I at 0.6 Å", "on_the_relaxed_bare_face": "each element's outermost atom lies at a depth of 0.0 Å for In and 0.6 Å for I", "hse06_gap_eV": 1.42, "r2scan_rvv10_gap_without_spin_orbit_coupling_eV": 1.26, "spin_orbit_coupling_included": true, "bare_ionisation_energy_eV": 4.69, "bare_electron_affinity_eV": 3.28}, "film": {"formula": "CdO", "space_group": "Fm-3m", "lattice_lengths_A": [4.706, 4.706, 4.706], "face": "(100)", "cells_in_the_ending": 1, "outer_planes_before_relaxing": "CdO, CdO at 2.4 Å", "on_the_relaxed_bare_face": "each element's outermost atom lies at a depth of 0.0 Å for O and 0.0 Å for Cd", "note": "The lattice lengths are the unstrained crystal's, and the bare levels the strained film's.", "hse06_gap_eV": 0.88, "r2scan_rvv10_gap_without_spin_orbit_coupling_eV": 0.06, "spin_orbit_coupling_included": true, "bare_ionisation_energy_eV": 5.65, "bare_electron_affinity_eV": 4.77}, "fit": "2 cells of CdO(100) on 1 of InI(010), with [010] along [001], in 22.9 Å² and 56 atoms; the film is strained by +3.1% and +0.1% in the plane and −1.2% along its normal", "values": {"valence_offset_eV": -1.3, "conduction_offset_eV": -1.84, "work_of_separation_J_per_m2": 0.63, "shortest_distance_across_A": 2.6, "interface_dipole_eV": -0.35, "alignment": "a broken gap (type III), with the lower conduction edge in CdO and the higher valence edge in InI"}, "standard_errors": {"valence_offset_eV": 0.2, "conduction_offset_eV": 0.2, "interface_dipole_eV": 0.2}, "definitions": {"valence_offset_eV": "The film's valence edge less the substrate's.", "conduction_offset_eV": "The film's conduction edge less the substrate's.", "work_of_separation_J_per_m2": "The energy to part the interface into two relaxed slabs, with the film still strained.", "shortest_distance_across_A": "The shortest distance between an atom of the substrate and one of the film.", "interface_dipole_eV": "How far joining raises the film's levels against the substrate's, from where a common vacuum level puts them.", "standard_errors": "Rough allowances for tied endings, a field in a slab, charge in r²SCAN's bands or a semimetal's gap on the k-mesh. They aren't statistical, and leave out the method's own error."}, "search": ["the learned potential PET-MAD, with D3's dispersion, relaxed 32 placings, and has a work of separation of 0.60 J/m² for this one", "InI ends, before relaxing and in one cell of its face, in In, I at 0.6 Å", "CdO ends, before relaxing and in one cell of its face, in CdO, CdO at 2.4 Å"], "other_endings": [], "bonding": "shortest distance across 2.60 Å (O–In, the film's atom first); contacts within 1.17 times their covalent radii and 0.7 Å of both atoms' shortest: Cd–In 4.4 per nm² at 2.89 Å, Cd–I 4.4 per nm² at 3.29 Å", "structure": {"cell_A": [[4.711, 0.0, 0.0], [0.0, 4.852, 0.0], [0.0, 0.0, 60.48]], "symbols": "In I I In In I I In In I I In In I I In Cd O Cd O Cd O Cd O Cd O Cd O Cd O Cd O Cd O Cd O Cd O Cd O Cd O Cd O Cd O Cd O Cd O Cd O Cd O Cd O", "substrate_atoms": 16, "positions_from_the_learned_potential_A": [[1.19, 4.85, 7.18], [3.54, 2.43, 7.75], [1.18, 0.0, 10.38], [3.53, 2.42, 10.96], [1.18, 2.43, 13.48], [3.53, 4.85, 14.07], [1.18, 2.43, 16.69], [3.53, 0.0, 17.27], [1.18, 4.85, 19.79], [3.53, 2.43, 20.38], [1.18, 0.0, 23.0], [3.53, 2.43, 23.59], [1.17, 2.66, 26.11], [3.53, 0.06, 26.64], [1.17, 2.35, 29.34], [3.52, 4.32, 30.08], [3.53, 3.37, 53.29], [3.52, 0.94, 53.3], [3.52, 0.94, 51.0], [3.52, 3.37, 50.99], [3.52, 3.37, 48.7], [3.52, 0.94, 48.7], [3.52, 0.94, 46.37], [3.52, 3.37, 46.37], [3.52, 3.37, 44.05], [3.52, 0.94, 44.05], [3.52, 0.94, 41.72], [3.52, 3.37, 41.72], [3.52, 3.37, 39.4], [3.52, 0.94, 39.4], [3.52, 0.94, 37.08], [3.52, 3.37, 37.08], [3.52, 3.39, 34.78], [3.52, 0.94, 34.76], [3.53, 1.04, 32.5], [3.52, 3.34, 32.32], [1.17, 0.94, 53.29], [1.17, 3.37, 53.3], [1.17, 3.36, 51.0], [1.17, 0.94, 50.99], [1.17, 0.94, 48.7], [1.17, 3.37, 48.7], [1.17, 3.37, 46.37], [1.17, 0.94, 46.37], [1.17, 0.94, 44.05], [1.17, 3.37, 44.05], [1.17, 3.37, 41.72], [1.17, 0.94, 41.72], [1.17, 0.94, 39.4], [1.17, 3.37, 39.4], [1.17, 3.37, 37.08], [1.17, 0.94, 37.08], [1.17, 0.93, 34.8], [1.17, 3.35, 34.75], [1.17, 3.36, 32.48], [1.17, 0.89, 32.52]], "relaxed_positions_A": [[1.19, 4.85, 7.18], [3.54, 2.43, 7.75], [1.18, 0.0, 10.38], [3.53, 2.42, 10.96], [1.18, 2.43, 13.48], [3.53, 4.85, 14.07], [1.18, 2.43, 16.69], [3.53, 0.0, 17.27], [1.18, 4.85, 19.79], [3.53, 2.43, 20.38], [1.18, 0.0, 23.0], [3.53, 2.43, 23.59], [1.18, 2.61, 26.06], [3.53, 0.06, 26.67], [1.17, 2.42, 29.32], [3.53, 4.4, 30.02], [3.53, 3.35, 53.3], [3.52, 0.93, 53.31], [3.53, 0.93, 51.01], [3.53, 3.35, 51.0], [3.53, 3.35, 48.7], [3.53, 0.93, 48.7], [3.53, 0.93, 46.38], [3.53, 3.35, 46.38], [3.53, 3.35, 44.05], [3.53, 0.93, 44.05], [3.53, 0.93, 41.73], [3.53, 3.35, 41.73], [3.53, 3.35, 39.41], [3.53, 0.93, 39.41], [3.53, 0.93, 37.08], [3.53, 3.35, 37.08], [3.53, 3.37, 34.78], [3.53, 0.93, 34.78], [3.53, 1.01, 32.51], [3.53, 3.33, 32.39], [1.17, 0.93, 53.3], [1.17, 3.35, 53.31], [1.17, 3.35, 51.01], [1.17, 0.93, 51.0], [1.17, 0.93, 48.7], [1.17, 3.35, 48.7], [1.17, 3.35, 46.38], [1.17, 0.93, 46.38], [1.17, 0.93, 44.05], [1.17, 3.35, 44.05], [1.17, 3.35, 41.73], [1.17, 0.93, 41.73], [1.17, 0.93, 39.41], [1.17, 3.35, 39.41], [1.17, 3.35, 37.08], [1.17, 0.93, 37.08], [1.17, 0.92, 34.8], [1.17, 3.34, 34.77], [1.17, 3.35, 32.48], [1.17, 0.88, 32.54]], "largest_force_eV_per_A": 0.067}, "notes_on_the_results": {"warnings": ["r²SCAN all but closes CdO's gap, so its edges are less sure.", "In r²SCAN's narrower gaps the two crystals' bands overlap, so charge that passes between them may make the offsets too small."]}, "run_times": ["structure search with the learned potential PET-MAD and D3 (56 atoms): 60 s on 16 vCPUs (AMD EPYC).", "r²SCAN+rVV10 potentials and edges of a bulk crystal in our DFT code, 2 runs (2 to 4 atoms): 4 to 6 s each on 16 vCPUs (AMD EPYC).", "HSE06 band edges of a bulk crystal in our DFT code, 2 runs (2 to 4 atoms): 5 to 8 s each on 16 vCPUs (AMD EPYC).", "r²SCAN+rVV10 relaxation of a slab in our DFT code, 3 runs (16 to 56 atoms): 12 to 232 s each on 16 vCPUs (AMD EPYC, Intel Xeon).", "r²SCAN+rVV10 single point of a slab in our DFT code, 3 runs (16 to 56 atoms): 35 to 125 s each on 16 vCPUs (Intel Xeon)."]}